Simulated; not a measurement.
{"formula": "Y3Pt7Ag2", "space_group": "R-3m", "property": "electric field gradients and quadrupole couplings", "method": {"name": "r²SCAN", "program": "dft", "known_error": "These runs use's own PAW data, which differ from the ground state's."}, "notes": ["The gradients are for atoms at rest. Vzz is the tensor's principal value of largest size. A site's number counts its element's sites in the structure's order.", "Spin–orbit coupling is left out, which can move the gradients at and beside Pt. In our tests it moved some heavy elements' by next to nothing, and Bi's in Bi₂Se₃ by over half."], "caution": "Some of these results are doubtful; see the notes after them.", "values": {"sites": {"Y1": {"Vzz_1e21_V_per_m2": 4.98, "asymmetry": 0.0}, "Y2": {"Vzz_1e21_V_per_m2": 1.58, "asymmetry": 0.0}, "Pt1": {"Vzz_1e21_V_per_m2": -15.5, "asymmetry": 0.0, "Vzz_axis": "along c"}, "Pt2": {"Vzz_1e21_V_per_m2": -23.3, "asymmetry": 0.14, "Vzz_axis": "at 46° to its shortest bond (to Pt)"}, "Ag": {"Vzz_1e21_V_per_m2": -11.4, "asymmetry": 0.0}}}, "structure": {"cell": {"a": 5.427, "c": 26.4}, "sites": [["Y", "3a", 0, 0, 0], ["Y", "6c", 0, 0, 0.1389], ["Pt", "3b", 0, 0, 0.5], ["Pt", "18h", 0.1641, 0.8359, 0.247], ["Ag", "6c", 0, 0, 0.3339]], "relaxed_in": "r²SCAN", "starting_structure": "a guess, made by putting other elements into a known structure and scaling its cell"}, "ground_state": {"method": "r²SCAN", "program": "dft", "energy_above_hull_meV_per_atom": 103, "magnetic_order": "none"}, "notes_on_the_results": {"notes": ["By Löwdin's projections in the DFT code, Pt1's d orbitals hold 8.95 electrons, and dxy + dx²−y² − (dxz + dyz)/2 − dz² is +0.18, with z along the axis of Vzz; Pt2's d orbitals hold 9.03 electrons, and dxy + dx²−y² − (dxz + dyz)/2 − dz² is +0.10, with z along the axis of Vzz. These counts move charge from anions to cations, so they compare only between sites with like neighbours, and to about 0.03 electron. A positive imbalance makes Vzz more positive, but uneven p orbitals, which aren't counted, often outweigh it.", "The gradient at Pt1 and Pt2 is what is left of large parts that cancel.", "At Y1, Y2 and Ag, a coarser mesh of k-points may change the gradient by up to a quarter, or by 0.04 × 10²¹ V/m² where it is small.", "We haven't compared a gradient at Pt1 and Pt2 with measurement, so the known error doesn't cover it."]}, "run_times": {"this_property": ["r²SCAN single point with electric field gradients (12 atoms, 864 k-points): 53 s on 4 vCPUs (Intel Xeon).", "r²SCAN single point with electric field gradients on a coarser k-mesh as a check (12 atoms, 500 k-points): 1.8 min on 4 vCPUs (Intel Xeon).", "r²SCAN single point (12 atoms, 500 k-points): 38 s on 4 vCPUs (AMD EPYC).", "Together these used 13 vCPU-minutes."]}}